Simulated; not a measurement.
{"formula": "Gd3Ni2Rh2Si4", "space_group": "Immm", "property": "magnetic ground state among collinear orders", "method": {"name": "r²SCAN", "program": "dft", "known_error": "On compounds whose moments are Gd's in our tests, it told rightly whether a magnet has a net moment or is an antiferromagnet in 74 of 88, and gave a net moment to 14 of the 68 antiferromagnets. Its competing phases and elements may have used any of our builds. Put on one zero, their energies agreed within 0.13 meV per atom in nine of ten, but about one magnetic run in fifty ended in another state."}, "notes": ["The moments are spins alone, and a site's is that within a sphere whose radius is about 0.4 of its atom's shortest bond.", "A label such as Gd1 counts that element's sites, in the structure's order.", "r²SCAN can choose the wrong magnetic order in a metal."], "caution": "Some of these results are doubtful; see the notes after them.", "structure": {"cell": {"a": 4.05, "b": 4.044, "c": 23.465}, "sites": [["Gd", "2a", 0, 0, 0], ["Gd", "4j", 0.5, 0, 0.144], ["Ni", "4j", 0.5, 0, 0.4027], ["Rh", "4i", 0, 0, 0.2493], ["Si", "4i", 0, 0, 0.4489], ["Si", "4j", 0.5, 0, 0.3052]], "relaxed_in": "r²SCAN", "starting_structure": "a guess, made by putting other elements into another crystal's structure, and relaxing or resizing it with learned potentials"}, "values": {"magnetic_order": "antiferromagnetic", "kind_of_order_is_decided_in_this_method": true, "net_moment_μB_per_formula_unit": 0.0, "site_moments_μB": {"Gd1": [7.1, -7.1], "Gd2": [7.08, -7.08]}, "list_of_orders": [{"order": "the ground state's order (spins opposed in all of the Gd1–Gd2 pairs at 3.94 Å, half of the Gd1–Gd1 pairs at 4.05 Å and none of the Gd2–Gd2 pairs at 6.75 Å)", "energy_meV_per_magnetic_atom": -7.4}, {"order": "spins opposed in half of the Gd1–Gd2 pairs at 3.94 Å, all of the Gd1–Gd1 pairs at 4.05 Å and none of the Gd2–Gd2 pairs at 6.75 Å", "energy_meV_per_magnetic_atom": -3.0}, {"order": "spins opposed in half of the Gd1–Gd2 pairs at 3.94 Å, half of the Gd1–Gd1 pairs at 4.05 Å and none of the Gd2–Gd2 pairs at 6.75 Å", "energy_meV_per_magnetic_atom": -2.7}, {"order": "parallel spins", "energy_meV_per_magnetic_atom": 0}]}, "ground_state": {"method": "r²SCAN", "program": "dft", "energy_above_hull_meV_per_atom": 0}, "notes_on_the_results": {"notes": ["By their coarse meshes of k-points, the list's energies can be several meV off.", "Spins are opposed in all of the Gd1–Gd2 pairs at 3.94 Å and in half of the Gd1–Gd1 pairs at 4.05 Å.", "This is the lowest state found from 11 collinear starts. The list's distances and energies, per Gd, are from rougher runs with fewer k-points, on the structure relaxed from parallel spins. With the two compared states relaxed and with the full k-points, this state lies 5.3 meV per Gd below parallel spins. The list leaves out further states, from −2.2 up."]}}